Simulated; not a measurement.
{"formula": "Cr2RuSe4", "space_group": "P-1", "property": "effective masses", "method": {"name": "r²SCAN without spin–orbit coupling or phonons, as the bare bands' conductivity masses, averaged over each edge's carriers at 300 K", "program": "The DFT code and BoltzTraP2 26.3.1", "known_error": "We have no test on magnets or on bands as narrow as its electrons', whose masses depend strongly on the functional, and whose real carriers often hop as small polarons."}, "notes": ["A carrier's mass is the harmonic mean over directions.", "The distance to the next band is the least at one k-point, among the states within 0.1 eV of the edge.", "The moments are held in their order, which a real crystal may have lost at 300 K. Another order, even of nearly the same energy, can halve or double a heavy mass.", "The remaining notes are on the crystal's structure and ground state.", "r²SCAN can choose the wrong magnetic order, or give one to a crystal that really has none."], "caution": "Some of these results are doubtful; see the notes after them.", "structure": {"cell": {"a": 6.679, "b": 6.687, "c": 6.516, "alpha": 93.64, "beta": 93.17, "gamma": 93.17}, "sites": [["Cr", "2i", 0.0915, 0.2827, 0.4469], ["Cr", "2i", 0.2836, 0.9556, 0.5979], ["Ru", "2i", 0.0484, 0.9141, 0.2468], ["Se", "2i", 0.1219, 0.7837, 0.8764], ["Se", "2i", 0.2279, 0.6325, 0.3863], ["Se", "2i", 0.2774, 0.2817, 0.7811], ["Se", "2i", 0.368, 0.1268, 0.2759]], "relaxed_in": "r²SCAN", "starting_structure": "a guess, made by putting other elements into another crystal's structure, and relaxing or resizing it with learned potentials"}, "values": {"electron_mass_mₑ": 4.2, "electron_masses_by_direction_mₑ": {"at 8° from [01−1]": 2.5, "at 20° from the normal to the bc plane": 5.3, "at 16° from [1−1−1]": 7.6}, "electron_density_of_states_mass_mₑ": 7.7, "effective_density_of_conduction_states_at_300_K_per_cm3": 5.4e+20, "distance_to_the_next_conduction_band_of_its_spin_eV": 0.01, "hole_mass_mₑ": 1.2, "hole_masses_by_direction_mₑ": {"at 13° from the normal to the ab plane": 0.55, "at 13° from [1−10]": 1.6, "along [110]": 6.6}, "hole_density_of_states_mass_mₑ": 2.0, "effective_density_of_valence_states_at_300_K_per_cm3": 6.9e+19, "distance_to_the_next_valence_band_of_its_spin_eV": 0.15}, "ground_state": {"method": "r²SCAN", "program": "dft", "energy_above_hull_meV_per_atom": 106, "magnetic_order": "antiferromagnetic"}, "notes_on_the_results": {"notes": ["The gap of these bands, 0.21 eV, is well under HSE06's, 0.66, but HSE06 can overstate the gaps of such compounds, so either may be the nearer.", "The real crystal may be a metal, without these band edges.", "The magnetic cell is twice as large as the crystal's primitive cell. That folds the bands, so the next band can be the same one, brought from another wavevector.", "The remaining notes are on the crystal's structure and ground state.", "Calculated moments can open a gap as narrow as this crystal's in one that is really a metal, as r²SCAN's do in TaSe₂, though a real gap may also be wider."]}, "run_times": {"this_property": ["r²SCAN single point with band energies, 7 runs (28 atoms, 64 k-points, spin-polarised): from 35 s (bands at 2 k-points) to 4.2 min (bands at 262 k-points) on 16 vCPUs (AMD EPYC), summing to 18 min.", "BoltzTraP2, band interpolation and Boltzmann transport (28 atoms, 14 bands, 598 irreducible k-points): 28 s on 4 vCPUs (AMD EPYC).", "Together these used 4.8 vCPU-hours."]}}